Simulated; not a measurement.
{"series": "Defects on a site of As in In0.5Ga0.5As ordered in (001) planes, at the charge +1", "what_changes": "the guest", "about": "These values are gathered from the members' own records, and the series may have further members that aren't given here. A pair of members is compared in the methods that have both. The methods disagree on it if two put it in opposite orders, each by more than any stated margin, and it's otherwise too close to tell if one is within that margin. Signs are counted likewise. A percentage is null where the mean size is within the margin. Agreement between methods doesn't show that they're right.", "quantities": [{"quantity": "the relaxation volume with the Fermi level tied to the conduction band's edge, in Å³", "methods_and_checks": ["Plane-wave PAW DFT, from supercells' stresses, with each method on its own lattice. Against measurements, and as a share of their mean size, HSE06 missed the volumes of 12 dopants in Si, Ge, GaAs and diamond by 20% on average, the pressure shifts of 16 levels in Si, Ge, GaAs and InP by 19%, and the traceless dipoles of 6 defects in Si and diamond by 26%, with every clear sign right. Most of those levels' shifts are largely the band's own. No other host was checked, and so no oxide or nitride."], "members": [{"member": "In on a site of As", "HSE06": 32.8, "DD-r²SCAN": 31.1, "r²SCAN": 30.5}, {"member": "O on a site of As", "HSE06": 5.1, "DD-r²SCAN": 4.2, "r²SCAN": 3.8}, {"member": "S on a site of As", "HSE06": 14.9, "DD-r²SCAN": 14.3, "r²SCAN": 14.0}, {"member": "Te on a site of As", "HSE06": 31.5, "DD-r²SCAN": 31.0, "r²SCAN": 30.8}, {"member": "a vacancy of As", "HSE06": 8.7, "DD-r²SCAN": 7.3, "r²SCAN": 6.6}], "agreement": {"margin": 0.7, "all methods": {"on_each_member's_sign": {"agree": 5, "disagree": 0}, "on_each_pair's_order": {"agree": 9, "disagree": 0, "too_close_to_tell": 1}}, "DD-r²SCAN against HSE06": {"on_each_member's_sign": {"agree": 5, "disagree": 0}, "on_each_pair's_order": {"agree": 9, "disagree": 0, "too_close_to_tell": 1}, "mean_difference": -1.02, "mean_absolute_difference_as_percent_of_the_mean_size": 5.5, "mean_absolute_difference_in_changes_between_members_as_percent_of_their_mean_size": 4.1}, "r²SCAN against HSE06": {"on_each_member's_sign": {"agree": 5, "disagree": 0}, "on_each_pair's_order": {"agree": 9, "disagree": 0, "too_close_to_tell": 1}, "mean_difference": -1.46, "mean_absolute_difference_as_percent_of_the_mean_size": 7.8, "mean_absolute_difference_in_changes_between_members_as_percent_of_their_mean_size": 5.6}}}]}